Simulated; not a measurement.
{"formula": "Mn6Si5", "space_group": "Ibam", "property": "magnetocrystalline anisotropy and orbital moments", "method": {"name": "r²SCAN with spin–orbit coupling, in the projected form, by second variation, summed by tetrahedra, without the spins' canting", "program": "dft", "known_error": "On 20 ferromagnetic metals in our tests, given their measured structures and orders, it had the measured easy direction for 16 and the anisotropy constant within a factor of two for 10, but another order can reverse its sign. r²SCAN has no unique form for spins that can tilt. On 60 random magnets with small cells, in the DFT code but with smearing, older PAW data and coarser k-meshes, the spin–orbit part in its multicollinear form, which we trust less, differed from the projected form's by a median of 21%, and had the other sign for 6."}, "notes": ["The anisotropy field is 2K/M, the magnetic hardness is √(K/μ₀M²), and the bound on the energy product is for a coercivity as large as that field.", "The anisotropy is for 0 K, and includes the dipolar energy. We haven't tested the orbital moments against measurements.", "An element's sites are numbered as they come in the structure.", "The remaining notes are on the crystal's structure and ground state.", "r²SCAN can give a metal moments that are too large, or that the real one lacks, and can choose the wrong order.", "r²SCAN's large moments on Mn made several metals' volumes over 5% too large in our tests."], "values": {"anisotropy_constant_MJ_per_m3": 0.29, "anisotropy_energy_meV_per_magnetic_atom": 0.041, "easy_axis": "c", "hard_axis": "a", "direction_is_clear_of_the_k_point_error": true, "anisotropy_field_T": 0.56, "magnetic_hardness_parameter": 0.47, "bound_on_the_energy_product_kJ_per_m3": 327, "spin_magnetisation_T": 1.29, "orbital_moments_μB": {"spins along c": {"Mn1": 0.022, "Mn2": 0.019, "Mn3": 0.03, "Si2": -0.002}, "spins along b": {"Mn1": 0.022, "Mn2": 0.017, "Mn3": 0.025, "Si2": 0.0}}}, "structure": {"cell": {"a": 7.22, "b": 15.606, "c": 4.812}, "sites": [["Mn", "8g", 0, 0.3104, 0.25], ["Mn", "8j", 0.1061, 0.1446, 0], ["Mn", "8j", 0.2469, 0.4333, 0], ["Si", "4a", 0, 0, 0.25], ["Si", "8j", 0.0924, 0.5655, 0], ["Si", "8j", 0.2061, 0.7844, 0]], "relaxed_in": "r²SCAN", "starting_structure": "a guess, made by putting other elements into another crystal's structure, and relaxing or resizing it with learned potentials"}, "ground_state": {"method": "r²SCAN", "program": "dft", "energy_above_hull_meV_per_atom": 8, "magnetic_order": "ferromagnetic"}, "notes_on_the_results": {"notes": ["Spin–orbit coupling is added to the collinear state by second variation. In r²SCAN the spin moments within atomic spheres are Mn1 2.29, Mn2 3.30, Mn3 2.34, Si1 −0.15, Si2 −0.12, Si3 −0.14 μB.", "The easiest direction is c. Spins along b cost 0.041 meV per magnetic atom more, and along a, the hardest, 0.060. The barrier between the first two is K = 0.289 MJ/m³, to within about 0.006 from the k-points and how they are summed.", "In meV per magnetic atom, the energy along b less that along c is made of +0.0167 from spin–orbit coupling in second variation with smearing, +0.0000 from removing the smearing and +0.0241 from the dipolar fields between the atoms (without a sample's shape). Half the change in each element's spin–orbit energy is Mn +0.0170, Si −0.0007. That splits what two elements cause together equally between them, and would add up to the first part if second order were exact.", "Orbital moments are means over a site's atoms, projected on orthogonalised (Löwdin) atomic orbitals, in second variation, and positive where parallel to the atom's spin.", "The dipolar part is summed over the spin density of the run without spin–orbit coupling. It leaves out each atom's field on itself, taking an atom to be all the points that lie nearest to it.", "In its projected form, r²SCAN sees the spin density only along the direction that is being tested, so a tilt of the spins away from that direction has no exchange field. Symmetry lets the spins cant when they lie along some of these directions. The projected form leaves out the energy of that canting, which can exceed the whole anisotropy, and reverse its sign.", "The finest k-mesh has 1,080 points. The directions' energies are summed on it by tetrahedra, which have no smearing but converge more slowly with the k-mesh. The density, the spin and orbital moments and the elements' shares have a Gaussian smearing of 0.1 eV. The PAW data and the cutoff, of 528 eV, are the defaults of the DFT code."]}, "run_times": {"this_property": ["r²SCAN single point (22 atoms, 135 k-points, spin-polarised): 24 s on 8 vCPUs (Intel Xeon).", "NumPy and SciPy, dipolar sum over the spin density: 8 s on 8 vCPUs (Intel Xeon).", "r²SCAN single point with force-theorem magnetic anisotropy, continued from the converged state (22 atoms, 135 k-points, 1,080-point k-mesh for the non-self-consistent bands, spin-polarised): 4.2 min on 8 vCPUs (Intel Xeon).", "Together these used 38 vCPU-minutes."]}}